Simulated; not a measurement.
{"formula": "SrLa4Al5", "space_group": "P4/mmm", "property": "Bader charges", "method": {"name": "r²SCAN, with Bader's analysis of the density", "program": "our DFT code", "known_error": "In our tests on over 100 crystals, our DFT code's and VASP's mean charges of an element differed by 0.01 e in the median, and by about 0.3 e at most, in perchlorates, where our DFT code's match a calculation with all the electrons."}, "notes": ["Sites are numbered by element in the order of the structure's list, and are given only where an element's atoms differ by 0.05 e or more.", "A Bader charge is not an oxidation state: in a salt it's usually smaller, and in an alloy it also counts how the atoms share the space.", "Our own script averages the atoms' charges, and gives any maximum of the density on a bond between two like atoms of a non-metal or metalloid to those atoms.", "Electrons between the atoms, as in an electride, count as an atom's unless the density has a maximum there."], "structure": {"cell": {"a": 3.837, "c": 19.248}, "sites": [["Sr", "1a", 0, 0, 0], ["La", "2g", 0, 0, 0.2036], ["La", "2g", 0, 0, 0.4019], ["Al", "1d", 0.5, 0.5, 0.5], ["Al", "2h", 0.5, 0.5, 0.1081], ["Al", "2h", 0.5, 0.5, 0.3039]], "relaxed_in": "r²SCAN", "starting_structure": "a guess, made by putting other elements into a known structure and scaling its cell"}, "values": {"mean_charges_e": {"Sr": 1.23, "La": 1.1, "Al": -1.13}, "charges_of_unlike_sites_e": {"Al1": -1.1, "Al2": -1.2, "Al3": -1.08}, "mean_basin_volumes_Å3": {"Sr": 21.1, "La": 25.6, "Al": 32.0}}, "ground_state": {"method": "r²SCAN", "program": "our DFT code", "energy_above_hull_meV_per_atom": 127, "magnetic_order": "none"}, "run_times": {"this_property": ["Our DFT code, r²SCAN single point with Bader charges (10 atoms, 324 k-points): 21 s on 4 vCPUs (AMD EPYC)."]}}